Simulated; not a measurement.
{"subject": "Diffusion of Si in place of Ni, with one Ni vacancy, along the Σ9 (221)[1-10] symmetric tilt boundary of NiAl (CsCl type)", "series": ["Vacancies, alone or with a guest, diffusing along the Σ9 (221)[1-10] symmetric tilt boundary of NiAl (CsCl type), in which the moving element changes", "Diffusion of Si in place of Ni, with one Ni vacancy, along grain boundaries of NiAl (CsCl type), in which the boundary changes"], "method": "Plane-wave PAW r²SCAN, at a cutoff of 480 eV, with no spin–orbit coupling, zero-point energy, tunnelling or entropy. The periodic cell has 168 sites and one defect, 8.6 Å from its images. Its size is fixed, as are the atoms at its second boundary, 13.9 Å away. The perfect crystal's cell has 128 sites, and meshes that are about as dense. A learned potential proposed the defect's forms and the hops between them, some of several atoms at once, within about 4.5 Å of the boundary. An optimiser of ours then relaxed on r²SCAN's forces the forms that might be lowest, and the forms and saddles of the lowest routes, aiming at 0.03 eV/Å, on 5 k-points and with a Gaussian smearing of 0.25 eV. Those runs had no spin. It passed by those of the host's hops that the potential, corrected by the case's DFT results, put about 0.3 eV or more under their route's top. Hops in which atoms pass from site to site in a ring round the cell, or that take an antisite about half its width from the rest of the defect, were left out. Each relaxed hop was traced from end to end, in steps that move no atom by more than about 1 Å, so a short one may have no points but its ends and its top. No frequencies were calculated. Each energy is a single point on 30 k-points, with a search for lower electronic states, extrapolated from a smearing of 0.15 eV. There the program solves a few k-points and interpolates to the rest, and the search's trials take a coarser mesh. The other methods are such single points on r²SCAN's deciding structures, on 30 k-points, scaled to their own volume of NiAl: PBEsol (360 eV, lengths × 0.9993) and RPBE (360 eV, lengths × 1.0186). Lengths, charges and moments are r²SCAN's. A route is a chain of hops that carries Si on without end, at least partly along the named direction, and its migration barrier is its highest point over that defect's lowest form. A guest and its vacancy or extra atom travel together, within about half the cell's width, so routes on which they part are left out. Of the host's atoms only Ni was sent from site to site, so forms and routes with antisites weren't sought, though any that turned up count. They could raise or lower the barrier. Each migration barrier counts from the lowest state in its own cell, so where the boundary binds the mover it can have a higher one than the crystal and still carry more.", "known_errors": "In random cases without a gap, a second search, twice as hard and on another potential, changed the easiest direction's value by 0.03 eV on average (2% of the mean value), and by over 0.1 eV in 4 of 32, and the other direction's by 0.02 eV on average (1% of the mean value), and by over 0.1 eV in 3 of 32. In tests, mostly of metals' grain boundaries, a new search in a cell of about twice the area changed the easiest direction's value by 0.15 eV on average (8% of the mean value), and by over 0.1 eV in 7 of 12, and the other direction's by 0.13 eV on average (6% of the mean value), and by over 0.1 eV in 3 of 11. One ordered boundary or interface at 0 K isn't a real one, which is more disordered and has many routes. ", "lab_check": "Too few measurements could be compared to pass or fail our migration barriers in conducting compounds. The mean error of r²SCAN was 1.56 eV for 3 loosely measured activation energies of guests in films of TiN (205% of their size, with all of ours too high). Such measurements disagree widely, and a film may have open gaps between its grains.", "clean_boundary": {"method": "r²SCAN", "crystal": "CsCl type", "sigma": 9, "disorientation_deg": 38.94, "energy_J_m2": 1.198, "excess_volume_A": 0.5, "roomiest_hole_radius_A": 2.11, "roomiest_hole_radius_in_the_bulk_A": 1.6, "repeat_in_coincidence_cells": 1, "found_by": "A search of 5,180 trials on interatomic potentials, ranked by the learned PET-MAD, varied the grains' slide, the boundary's number of atoms and its repeat, at the crystal's composition. r²SCAN relaxed the lowest candidates, and this is the lowest of those that ended soundly, or the simplest that ties with it. Another form lies within 3% of its energy."}, "doubts": ["At the boundary a lone Ni vacancy's lowest route passes through antisites in r²SCAN. Those weren't sought systematically beside the guest, so the guest's barrier may be too high, and its values don't compare with that vacancy's.", "Some of these results are doubtful; see the notes after them."], "in_the_perfect_crystal": [{"defect": "Si in place of Ni, with one Ni vacancy", "searched": {"PET-MAD": {"starts": 20, "forms": 7, "paths": 30}, "r²SCAN": {"forms": 6, "paths": 3, "further_tops_looked_at": 1}}, "forms": [{"form": "A", "Si": {"neighbours_A": {"Ni": [2.33, 2.38, 2.38, 2.41, 2.41, 2.44], "Al": [2.57, 2.73, 2.73, 2.86, 2.92]}, "next_atom_beyond_those_A": 3.11, "Voronoi_volume_A3": 12.3, "from_the_nearest_Ni_site_A": 2.32}, "antisites": ["Al on Ni, 4.0 Å from the empty site", "Si on Al, 2.5 Å from the empty site"], "element_of_the_empty_site": "Ni", "emptiest_Ni_site_before_it_was_emptied": {"neighbours_A": {"Al": [2.48, 2.48, 2.48, 2.48, 2.48, 2.48, 2.48, 2.48], "Ni": [2.86, 2.86, 2.86, 2.86, 2.86, 2.86]}, "next_atom_beyond_those_A": 4.05, "Voronoi_volume_A3": 11.7}, "nearest_atom_to_that_site_now_A": 0.08, "Si_to_that_A": 2.65, "host_atoms_well_off_their_sites": 1, "over_the_lowest_form_eV": {"r²SCAN": 0.0}}, {"form": "B", "Si": {"neighbours_A": {"Al": [2.56, 2.56, 2.57, 2.57, 2.58, 2.58, 2.6, 2.6], "Ni": [2.77, 2.77, 2.78, 2.8, 2.9, 2.9]}, "next_atom_beyond_those_A": 4.0, "Voronoi_volume_A3": 12.6, "from_the_nearest_Ni_site_A": 0.06, "Bader_charge_e": -1.73}, "emptiest_Ni_site_before_it_was_emptied": {"neighbours_A": {"Al": [2.48, 2.48, 2.48, 2.48, 2.48, 2.48, 2.48, 2.48], "Ni": [2.86, 2.86, 2.86, 2.86, 2.86, 2.86]}, "next_atom_beyond_those_A": 4.05, "Voronoi_volume_A3": 11.7}, "nearest_atom_to_that_site_now_A": 2.36, "Si_to_that_A": 3.99, "over_the_lowest_form_eV": {"r²SCAN": 0.19}}, {"form": "C", "Si": {"neighbours_A": {"Ni": [2.32, 2.38, 2.38, 2.38, 2.38, 2.39], "Al": [2.61, 2.75, 2.82, 2.82]}, "next_atom_beyond_those_A": 2.98, "Voronoi_volume_A3": 12.3, "from_the_nearest_Ni_site_A": 2.34, "Bader_charge_e": -0.17}, "antisites": ["Al on Ni, 2.9 Å from the empty site", "Si on Al, 2.5 Å from the empty site"], "element_of_the_empty_site": "Ni", "emptiest_Ni_site_before_it_was_emptied": {"neighbours_A": {"Al": [2.48, 2.48, 2.48, 2.48, 2.48, 2.48, 2.48, 2.48], "Ni": [2.86, 2.86, 2.86, 2.86, 2.86, 2.86]}, "next_atom_beyond_those_A": 4.05, "Voronoi_volume_A3": 11.7}, "nearest_atom_to_that_site_now_A": 0.06, "Si_to_that_A": 2.63, "host_atoms_well_off_their_sites": 1, "over_the_lowest_form_eV": {"r²SCAN": 0.25}}], "main_hops": [{"hop": 1, "between_forms": ["B", "A"], "atoms_that_move_A": [["Si", 2.31], ["Al", 2.29]], "Si_at_the_top": {"neighbours_A": {"Ni": [2.33, 2.43, 2.43, 2.95, 2.98], "Al": [2.46, 2.46, 2.46, 2.57, 2.8, 2.91, 2.91]}, "next_atom_beyond_those_A": 3.35, "Voronoi_volume_A3": 12.9}, "top_over_its_two_ends_eV": {"r²SCAN": [0.95, 1.14]}, "top_over_the_lowest_form_eV": {"r²SCAN": 1.14}}, {"hop": 2, "between_forms": ["A", "C"], "atoms_that_move_A": [["Ni", 2.85]], "Ni_at_the_top": {"neighbours_A": {"Si": [2.08], "Al": [2.26, 2.3, 2.5], "Ni": [2.71]}, "next_atom_beyond_those_A": 2.74, "Voronoi_volume_A3": 14.8}, "top_over_its_two_ends_eV": {"r²SCAN": [2.18, 1.92]}, "top_over_the_lowest_form_eV": {"r²SCAN": 2.18}}], "lowest_route_in_any_direction": {"hops_in_a_repeat": 14, "repeat_A": 5.73, "highest_hop": 2, "migration_barrier_eV": {"r²SCAN": 2.18, "PBEsol": 2.05, "RPBE": 1.81}}}], "at_the_boundary": [{"defect": "Si in place of Ni, with one Ni vacancy", "searched": {"PET-MAD": {"starts": 112, "forms": 213, "paths": 526}, "r²SCAN": {"forms": 32, "paths": 21, "further_tops_looked_at": 7}}, "forms": [{"form": "A", "Si": {"height_A": 1.85, "neighbours_A": {"Ni": [2.28, 2.34, 2.35], "Al": [2.6, 2.6, 2.62, 2.66, 2.67, 2.67]}, "next_atom_beyond_those_A": 3.15, "Voronoi_volume_A3": 13.8, "from_the_nearest_Ni_site_A": 0.5, "Bader_charge_e": -1.0}, "emptiest_Ni_site_before_it_was_emptied": {"height_A": 3.7, "neighbours_A": {"Ni": [2.4, 2.78, 2.78, 2.89, 2.9, 3.09, 3.09], "Al": [2.41, 2.43, 2.46, 2.46, 2.5, 2.5, 2.52]}, "next_atom_beyond_those_A": 3.97, "Voronoi_volume_A3": 11.6}, "nearest_atom_to_that_site_now_A": 1.91, "Si_to_that_A": 1.91, "over_the_lowest_form_eV": {"r²SCAN": 0.0}}, {"form": "B", "Si": {"height_A": 1.56, "neighbours_A": {"Ni": [2.3, 2.43, 2.43], "Al": [2.54, 2.62, 2.62, 2.62, 2.79, 2.86, 2.86]}, "next_atom_beyond_those_A": 3.62, "Voronoi_volume_A3": 14.3, "from_the_nearest_Ni_site_A": 0.28, "Bader_charge_e": -1.23}, "emptiest_Ni_site_before_it_was_emptied": {"height_A": 3.66, "neighbours_A": {"Al": [2.37, 2.43, 2.49, 2.49, 2.49, 2.5, 2.5], "Ni": [2.43]}, "next_atom_beyond_those_A": 2.76, "Voronoi_volume_A3": 11.7}, "nearest_atom_to_that_site_now_A": 2.16, "Si_to_that_A": 2.16, "over_the_lowest_form_eV": {"r²SCAN": 0.05}}, {"form": "C", "Si": {"height_A": 1.39, "neighbours_A": {"Ni": [2.26, 2.36, 2.46, 2.47], "Al": [2.52, 2.55, 2.7, 2.7, 2.75, 2.77, 2.86]}, "next_atom_beyond_those_A": 3.84, "Voronoi_volume_A3": 12.6, "from_the_nearest_Ni_site_A": 0.11, "Bader_charge_e": -1.23}, "emptiest_Ni_site_before_it_was_emptied": {"height_A": 3.7, "neighbours_A": {"Ni": [2.4, 2.78, 2.78, 2.89, 2.9, 3.09, 3.09], "Al": [2.41, 2.43, 2.46, 2.46, 2.5, 2.5, 2.52]}, "next_atom_beyond_those_A": 3.97, "Voronoi_volume_A3": 11.6}, "nearest_atom_to_that_site_now_A": 2.22, "Si_to_that_A": 6.2, "over_the_lowest_form_eV": {"r²SCAN": 0.07}}, {"form": "D", "Si": {"height_A": 1.41, "neighbours_A": {"Ni": [2.25, 2.35, 2.48, 2.49], "Al": [2.52, 2.53, 2.68, 2.75, 2.75, 2.76, 2.89]}, "next_atom_beyond_those_A": 3.85, "Voronoi_volume_A3": 12.6, "from_the_nearest_Ni_site_A": 0.14, "Bader_charge_e": -1.22}, "emptiest_Ni_site_before_it_was_emptied": {"height_A": 3.66, "neighbours_A": {"Al": [2.37, 2.43, 2.49, 2.49, 2.49, 2.5, 2.5], "Ni": [2.43]}, "next_atom_beyond_those_A": 2.76, "Voronoi_volume_A3": 11.7}, "nearest_atom_to_that_site_now_A": 2.21, "Si_to_that_A": 4.67, "over_the_lowest_form_eV": {"r²SCAN": 0.11}}, {"form": "E", "Si": {"height_A": 1.53, "neighbours_A": {"Ni": [2.25, 2.33, 2.41, 2.85], "Al": [2.49, 2.56, 2.58, 2.67, 2.7, 2.79, 2.81]}, "next_atom_beyond_those_A": 3.79, "Voronoi_volume_A3": 12.8, "from_the_nearest_Ni_site_A": 0.15}, "emptiest_Ni_site_before_it_was_emptied": {"height_A": 1.56, "neighbours_A": {"Al": [2.39, 2.39, 2.43, 2.46, 2.55, 2.62, 2.76, 2.76], "Ni": [2.59, 2.59, 2.69, 3.09, 3.09]}, "next_atom_beyond_those_A": 4.03, "Voronoi_volume_A3": 12.2}, "nearest_atom_to_that_site_now_A": 2.26, "Si_to_that_A": 2.55, "over_the_lowest_form_eV": {"r²SCAN": 0.83}}, {"form": "F", "Si": {"height_A": 2.2, "neighbours_A": {"Ni": [2.29, 2.37, 2.44, 2.46, 2.49], "Al": [2.65, 2.69, 2.77]}, "next_atom_beyond_those_A": 3.01, "Voronoi_volume_A3": 13.9, "from_the_nearest_Ni_site_A": 2.21}, "antisites": ["Al on Ni, 4.7 Å from the empty site", "Si on Al, 2.6 Å from the empty site"], "element_of_the_empty_site": "Ni", "emptiest_Ni_site_before_it_was_emptied": {"height_A": 3.66, "neighbours_A": {"Al": [2.37, 2.43, 2.49, 2.49, 2.49, 2.5, 2.5], "Ni": [2.43]}, "next_atom_beyond_those_A": 2.76, "Voronoi_volume_A3": 11.7}, "nearest_atom_to_that_site_now_A": 0.25, "Si_to_that_A": 2.9, "host_atoms_well_off_their_sites": 1, "over_the_lowest_form_eV": {"r²SCAN": 1.87}}, {"form": "G", "Si": {"height_A": 1.54, "neighbours_A": {"Ni": [2.24, 2.33, 2.42, 2.93], "Al": [2.5, 2.54, 2.65, 2.67, 2.68, 2.71, 2.86]}, "next_atom_beyond_those_A": 3.79, "Voronoi_volume_A3": 12.8, "from_the_nearest_Ni_site_A": 0.15}, "emptiest_Ni_site_before_it_was_emptied": {"height_A": 1.56, "neighbours_A": {"Al": [2.39, 2.39, 2.43, 2.46, 2.55, 2.62, 2.76, 2.76], "Ni": [2.59, 2.59, 2.69, 3.09, 3.09]}, "next_atom_beyond_those_A": 4.03, "Voronoi_volume_A3": 12.2}, "nearest_atom_to_that_site_now_A": 2.23, "Si_to_that_A": 2.58, "host_atoms_well_off_their_sites": 1, "over_the_lowest_form_eV": {"r²SCAN": 2.07}}, {"form": "H", "Si": {"height_A": 1.04, "neighbours_A": {"Al": [2.41, 2.42, 2.49, 2.53, 2.55, 2.86], "Ni": [2.41, 2.43, 2.44, 2.47]}, "next_atom_beyond_those_A": 3.38, "Voronoi_volume_A3": 12.5, "from_the_nearest_Ni_site_A": 2.6, "Bader_charge_e": -1.37}, "emptiest_Ni_site_before_it_was_emptied": {"height_A": 1.28, "neighbours_A": {"Al": [2.34, 2.39, 2.56, 2.56, 2.58, 2.58, 2.79], "Ni": [2.43, 2.55, 2.62, 2.62]}, "next_atom_beyond_those_A": 3.68, "Voronoi_volume_A3": 12.0}, "nearest_atom_to_that_site_now_A": 2.25, "Si_to_that_A": 2.68, "over_the_lowest_form_eV": {"r²SCAN": 2.13}}, {"form": "I", "Si": {"height_A": 0.46, "neighbours_A": {"Ni": [2.3, 2.39, 2.5, 2.6], "Al": [2.33, 2.45, 2.5, 2.51]}, "next_atom_beyond_those_A": 2.92, "Voronoi_volume_A3": 12.9, "from_the_nearest_Ni_site_A": 2.21}, "emptiest_Ni_site_before_it_was_emptied": {"height_A": 3.7, "neighbours_A": {"Ni": [2.4, 2.78, 2.78, 2.89, 2.9, 3.09, 3.09], "Al": [2.41, 2.43, 2.46, 2.46, 2.5, 2.5, 2.52]}, "next_atom_beyond_those_A": 3.97, "Voronoi_volume_A3": 11.6}, "nearest_atom_to_that_site_now_A": 2.27, "Si_to_that_A": 4.42, "host_atoms_well_off_their_sites": 1, "over_the_lowest_form_eV": {"r²SCAN": 2.38}}], "main_hops": [{"hop": 1, "between_forms": ["F", "D"], "atoms_that_move_A": [["Si", 2.15], ["Al", 2.02]], "Si_at_the_top": {"height_A": 1.72, "neighbours_A": {"Ni": [2.25, 2.32, 2.37, 2.68], "Al": [2.45, 2.49, 2.59]}, "next_atom_beyond_those_A": 2.88, "Voronoi_volume_A3": 13.9, "Bader_charge_e": -0.8}, "top_over_its_two_ends_eV": {"r²SCAN": [0.15, 1.92]}, "top_over_the_lowest_form_eV": {"r²SCAN": 2.02}}, {"hop": 2, "between_forms": ["B", "D"], "atoms_that_move_A": [["Ni", 2.82], ["Ni", 2.81]], "Ni_at_the_top": {"height_A": 3.5, "neighbours_A": {"Si": [2.24], "Al": [2.38, 2.51, 2.54, 2.57, 2.57, 2.6, 2.77], "Ni": [2.71, 2.75, 2.84, 2.87]}, "next_atom_beyond_those_A": 3.13, "Voronoi_volume_A3": 12.2, "Bader_charge_e": -1.46}, "top_over_its_two_ends_eV": {"r²SCAN": [2.34, 2.29]}, "top_over_the_lowest_form_eV": {"r²SCAN": 2.39}}, {"hop": 3, "between_forms": ["I", "H"], "atoms_that_move_A": [["Si", 1.23], ["Al", 0.98]], "Si_at_the_top": {"height_A": 0.79, "neighbours_A": {"Ni": [2.32, 2.35, 2.88], "Al": [2.42, 2.43, 2.43, 2.57, 2.6, 2.71]}, "next_atom_beyond_those_A": 3.18, "Voronoi_volume_A3": 13.3, "Bader_charge_e": -1.54}, "top_over_its_two_ends_eV": {"r²SCAN": [0.17, 0.43]}, "top_over_the_lowest_form_eV": {"r²SCAN": 2.55}}, {"hop": 4, "between_forms": ["E", "G"], "atoms_that_move_A": [["Ni", 2.78]], "Ni_at_the_top": {"height_A": 1.15, "neighbours_A": {"Al": [2.2, 2.23, 2.27, 2.66], "Ni": [2.45, 2.61, 2.77]}, "next_atom_beyond_those_A": 3.0, "Voronoi_volume_A3": 13.9}, "top_over_its_two_ends_eV": {"r²SCAN": [2.0, 0.77]}, "top_over_the_lowest_form_eV": {"r²SCAN": 2.84}}], "lowest_route_along_[1-10]": {"hops_in_a_repeat": 10, "repeat_A": {"[1-10]": 4.05, "[11-4]": 0.0}, "highest_hop": 2, "migration_barrier_eV": {"r²SCAN": 2.39, "PBEsol": 2.32, "RPBE": 2.05}}, "lowest_route_along_[11-4]": {"hops_in_a_repeat": 23, "repeat_A": {"[1-10]": 2.02, "[11-4]": 6.08}, "highest_hop": 4, "migration_barrier_eV": {"r²SCAN": 2.84, "PBEsol": 2.78, "RPBE": 2.44}}}], "result": {"in the perfect crystal": {"migration_barrier_eV": {"r²SCAN": 2.18, "PBEsol": 2.05, "RPBE": 1.81}}, "along [1-10]": {"migration_barrier_eV": {"r²SCAN": 2.39, "PBEsol": 2.32, "RPBE": 2.05}}, "along [11-4]": {"migration_barrier_eV": {"r²SCAN": 2.84, "PBEsol": 2.78, "RPBE": 2.44}}, "segregation_energy_eV_negative_if_bound": {"r²SCAN": -1.78, "PBEsol": -1.75, "RPBE": -1.64}, "easiest_top_over_the_lowest_state_in_the_perfect_crystal_eV": {"r²SCAN": 0.61, "PBEsol": 0.57, "RPBE": 0.4}, "easiest_direction_less_the_perfect_crystal_eV": {"r²SCAN": 0.22, "PBEsol": 0.27, "RPBE": 0.23}, "agreement": "The methods agree on the sign. In r²SCAN, PBEsol and RPBE the migration barrier is higher along the boundary. They span 0.05 eV, or 19% of the largest.", "with_the_segregation_energy_counted": {"about": "That difference plus the segregation energy is the change in the activation energy of the flux that this defect carries, while it's dilute and in equilibrium with the perfect crystal. A strongly bound one soon fills its sites, and then gains less. Another defect may carry more.", "easiest_direction_less_the_perfect_crystal_eV": {"r²SCAN": -1.57, "PBEsol": -1.48, "RPBE": -1.41}, "agreement": "The methods agree on the sign. In r²SCAN, PBEsol and RPBE that flux has a lower activation energy along the boundary. They span 0.16 eV, or 10% of the largest."}, "log10_rates": {"about": "The common logarithm of (kT/h) exp(−E/kT), per second, with that migration barrier as E. The prefactor is assumed, and entropies and correlation are left out, so it may be off by a few powers of ten. It's for a defect that is already there.", "at_100_C": {"easiest direction": {"r²SCAN": -19.4, "PBEsol": -18.4, "RPBE": -14.8, "spread": 4.6}, "perfect crystal": {"r²SCAN": -16.6, "PBEsol": -14.8, "RPBE": -11.6, "spread": 5.0}}, "at_400_C": {"easiest direction": {"r²SCAN": -4.7, "PBEsol": -4.2, "RPBE": -2.2, "spread": 2.5}, "perfect crystal": {"r²SCAN": -3.2, "PBEsol": -2.2, "RPBE": -0.4, "spread": 2.8}}}}, "structures": {"of": "Si in place of Ni, with one Ni vacancy, at the boundary, relaxed in r²SCAN", "cell_A": [[6.075, 6.075, 0.0], [-6.075, 6.075, 0.0], [0.0, 0.0, 27.7289]], "boundary_at_z_A": 13.86, "symbols": "Al Al Al Al Al Al Al Al Al Ni Ni Ni Ni Ni Ni Ni Ni Ni Ni Ni Ni Al Al Al Al Al Al Al Al Al Al Al Al Al Al Al Al Al Al Al Al Al Al Al Al Al Al Al Al Al Al Al Al Al Al Al Al Al Al Al Al Al Al Al Al Al Al Al Al Al Al Al Al Al Al Al Al Al Al Al Al Al Al Al Al Al Al Al Al Al Al Al Al Al Al Al Ni Ni Ni Ni Ni Ni Ni Ni Ni Ni Ni Ni Ni Ni Ni Ni Ni Ni Ni Ni Ni Ni Ni Ni Ni Ni Ni Ni Ni Ni Ni Ni Ni Ni Ni Ni Ni Ni Ni Ni Ni Ni Ni Ni Ni Ni Ni Ni Ni Ni Ni Ni Ni Ni Ni Ni Ni Ni Ni Ni Ni Ni Ni Ni Ni Ni Ni Ni Ni Ni Si", "lowest_form_A": [[2.02, 10.37, 0.31], [-0.0, 8.34, 27.45], [2.02, 6.4, 27.49], [4.05, 4.29, 0.31], [2.02, 2.27, 27.45], [4.05, 0.33, 27.49], [6.08, 10.37, 0.31], [4.05, 8.34, 27.45], [6.08, 6.4, 27.49], [2.02, 8.18, 1.28], [-0.0, 6.52, 1.34], [-0.0, 10.44, 26.16], [2.02, 12.04, 26.34], [4.05, 2.11, 1.28], [2.02, 0.44, 1.34], [2.02, 4.37, 26.16], [4.05, 5.97, 26.34], [6.08, 8.18, 1.28], [4.05, 6.52, 1.34], [4.05, 10.44, 26.16], [6.08, 12.04, 26.34], [0.0, 11.67, 2.29], [0.0, 8.82, 2.75], [0.0, 6.26, 4.02], [2.02, 9.61, 5.05], [2.02, 6.9, 5.94], [-0.0, 10.29, 6.91], [-0.0, 7.57, 7.9], [2.01, 10.96, 8.8], [1.98, 8.18, 9.77], [-0.0, 11.7, 10.86], [-0.0, 9.01, 11.65], [2.02, 9.84, 13.58], [-0.0, 11.8, 13.6], [-0.0, 7.82, 14.2], [2.03, 6.53, 16.14], [2.03, 9.39, 16.61], [2.02, 11.94, 17.87], [-0.0, 8.62, 18.9], [-0.0, 11.33, 19.81], [2.02, 7.95, 20.78], [2.02, 10.64, 21.7], [-0.0, 7.28, 22.66], [-0.0, 10.01, 23.64], [2.02, 6.56, 24.74], [2.02, 9.34, 25.51], [2.02, 5.59, 2.29], [2.03, 2.74, 2.74], [2.03, 0.2, 4.01], [4.06, 3.54, 5.05], [4.06, 0.82, 5.94], [2.03, 4.19, 6.92], [2.02, 1.54, 7.83], [4.06, 4.88, 8.79], [4.09, 2.11, 9.77], [2.15, 5.56, 10.79], [2.05, 2.81, 11.68], [4.05, 3.76, 13.58], [2.02, 5.7, 13.63], [2.04, 1.73, 14.18], [4.04, 0.46, 16.14], [4.04, 3.31, 16.61], [4.05, 5.87, 17.87], [2.02, 2.54, 18.9], [2.02, 5.26, 19.82], [4.05, 1.88, 20.78], [4.05, 4.57, 21.7], [2.02, 1.2, 22.66], [2.02, 3.94, 23.64], [4.05, 0.48, 24.74], [4.05, 3.26, 25.51], [4.05, 11.67, 2.29], [4.05, 8.82, 2.74], [4.05, 6.28, 4.01], [6.08, 9.62, 5.06], [6.08, 6.92, 5.96], [4.04, 10.27, 6.92], [4.06, 7.61, 7.83], [6.07, 11.04, 8.88], [6.07, 8.27, 9.8], [3.92, 11.64, 10.79], [4.03, 8.88, 11.68], [6.07, 9.78, 13.68], [4.05, 11.78, 13.63], [4.03, 7.81, 14.18], [6.07, 6.55, 16.14], [6.07, 9.38, 16.64], [6.07, 11.94, 17.89], [4.05, 8.61, 18.9], [4.05, 11.33, 19.82], [6.07, 7.95, 20.78], [6.07, 10.64, 21.71], [4.05, 7.28, 22.66], [4.05, 10.01, 23.64], [6.07, 6.56, 24.74], [6.08, 9.34, 25.52], [2.02, 10.29, 2.74], [2.02, 7.68, 3.66], [0.0, 10.92, 4.55], [0.0, 8.26, 5.44], [2.03, 11.64, 6.42], [2.0, 8.91, 7.41], [2.06, 6.23, 8.32], [0.0, 9.68, 9.28], [2.0, 10.14, 11.1], [1.92, 7.69, 12.26], [-0.0, 10.01, 15.13], [2.01, 11.66, 15.21], [-0.0, 7.91, 16.61], [-0.0, 10.54, 17.5], [2.02, 7.33, 18.39], [2.02, 9.97, 19.3], [-0.0, 6.6, 20.28], [-0.0, 9.31, 21.26], [-0.0, 12.0, 22.23], [2.02, 8.6, 23.17], [2.02, 11.36, 24.03], [-0.0, 8.03, 24.96], [4.05, 4.21, 2.74], [4.05, 1.6, 3.66], [2.03, 4.82, 4.54], [2.03, 2.19, 5.43], [4.04, 5.56, 6.42], [4.08, 2.83, 7.41], [4.01, 0.15, 8.32], [2.01, 3.58, 9.33], [2.01, 0.85, 10.14], [4.07, 4.06, 11.1], [4.15, 1.61, 12.26], [2.04, 0.09, 12.45], [2.02, 3.93, 15.14], [4.06, 5.59, 15.21], [2.03, 1.84, 16.6], [2.03, 4.47, 17.52], [4.05, 1.25, 18.39], [4.05, 3.9, 19.3], [2.02, 0.52, 20.27], [2.02, 3.23, 21.27], [2.02, 5.93, 22.23], [4.05, 2.52, 23.17], [4.05, 5.29, 24.03], [2.02, 1.96, 24.96], [6.07, 10.28, 2.75], [6.08, 7.68, 3.67], [4.05, 10.9, 4.54], [4.04, 8.27, 5.43], [6.07, 11.63, 6.47], [6.07, 8.96, 7.44], [6.07, 6.25, 8.37], [4.06, 9.66, 9.33], [4.06, 6.92, 10.14], [6.07, 10.3, 11.22], [6.07, 7.79, 12.29], [4.03, 6.17, 12.45], [4.05, 10.01, 15.14], [6.07, 11.66, 15.26], [4.04, 7.92, 16.6], [4.05, 10.54, 17.52], [6.07, 7.33, 18.39], [6.08, 9.97, 19.32], [4.05, 6.6, 20.27], [4.05, 9.3, 21.27], [4.05, 12.0, 22.23], [6.07, 8.6, 23.17], [6.07, 11.37, 24.03], [4.05, 8.03, 24.96], [-0.0, 6.37, 12.01]], "top_of_the_easiest_route_A": [[2.02, 10.37, 0.31], [0.0, 8.34, 27.45], [2.02, 6.4, 27.49], [4.05, 4.29, 0.31], [2.02, 2.27, 27.45], [4.05, 0.33, 27.49], [6.08, 10.37, 0.31], [4.05, 8.34, 27.45], [6.08, 6.4, 27.49], [2.02, 8.18, 1.28], [0.0, 6.52, 1.34], [0.0, 10.44, 26.16], [2.02, 12.04, 26.34], [4.05, 2.11, 1.28], [2.02, 0.44, 1.34], [2.02, 4.37, 26.16], [4.05, 5.97, 26.34], [6.08, 8.18, 1.28], [4.05, 6.52, 1.34], [4.05, 10.44, 26.16], [6.08, 12.04, 26.34], [0.0, 11.64, 2.27], [0.01, 8.8, 2.75], [0.01, 6.24, 4.0], [2.04, 9.57, 5.03], [2.04, 6.85, 5.94], [0.02, 10.22, 6.9], [0.03, 7.53, 7.83], [2.05, 10.89, 8.77], [2.06, 8.15, 9.77], [0.04, 11.63, 10.88], [0.05, 8.82, 11.6], [2.19, 9.88, 13.49], [0.04, 11.93, 13.6], [0.0, 7.76, 14.09], [2.14, 6.29, 16.31], [2.17, 9.39, 16.8], [2.0, 11.97, 17.91], [-0.14, 8.72, 18.87], [-0.06, 11.35, 19.81], [2.0, 7.99, 20.78], [2.0, 10.68, 21.72], [-0.02, 7.3, 22.65], [-0.02, 10.04, 23.65], [2.02, 6.58, 24.74], [2.02, 9.36, 25.51], [2.03, 5.56, 2.28], [2.03, 2.72, 2.75], [2.04, 0.16, 4.0], [4.07, 3.49, 5.03], [4.07, 0.77, 5.94], [2.05, 4.15, 6.9], [2.05, 1.46, 7.83], [4.08, 4.82, 8.76], [4.09, 2.08, 9.77], [2.07, 5.54, 10.9], [2.07, 2.74, 11.6], [4.0, 3.86, 13.44], [2.06, 5.77, 13.7], [2.1, 1.77, 14.18], [4.05, 0.32, 16.15], [4.1, 2.96, 16.04], [4.15, 6.07, 18.01], [1.94, 2.57, 18.96], [2.08, 5.26, 19.71], [4.01, 1.94, 20.74], [4.03, 4.59, 21.68], [2.0, 1.24, 22.66], [2.02, 3.98, 23.66], [4.04, 0.51, 24.74], [4.05, 3.28, 25.5], [4.05, 11.64, 2.28], [4.06, 8.8, 2.75], [4.06, 6.24, 4.0], [6.09, 9.57, 5.03], [6.09, 6.85, 5.94], [4.07, 10.22, 6.9], [4.07, 7.53, 7.83], [6.1, 10.89, 8.78], [6.11, 8.16, 9.76], [4.08, 11.62, 10.88], [4.09, 8.81, 11.61], [6.12, 9.86, 13.61], [4.11, 11.79, 13.62], [4.08, 7.83, 14.2], [6.12, 6.73, 16.16], [6.16, 9.47, 16.69], [6.06, 12.04, 17.92], [4.03, 8.67, 18.95], [4.01, 11.4, 19.85], [6.05, 8.0, 20.82], [6.05, 10.71, 21.73], [4.03, 7.31, 22.7], [4.03, 10.06, 23.66], [6.06, 6.58, 24.75], [6.07, 9.36, 25.52], [2.03, 10.26, 2.74], [2.03, 7.64, 3.65], [0.01, 10.86, 4.52], [0.01, 8.21, 5.43], [2.05, 11.58, 6.4], [2.05, 8.87, 7.39], [2.06, 6.17, 8.35], [0.03, 9.58, 9.29], [0.04, 6.79, 10.13], [2.06, 10.15, 11.07], [2.06, 7.77, 12.35], [0.06, 6.12, 12.44], [1.94, 11.61, 15.22], [0.12, 7.96, 16.51], [1.98, 7.44, 18.39], [1.94, 10.01, 19.31], [-0.0, 6.66, 20.24], [0.0, 9.32, 21.28], [-0.04, 12.02, 22.22], [2.0, 8.63, 23.16], [2.0, 11.41, 24.02], [-0.01, 8.04, 24.96], [4.06, 4.19, 2.73], [4.06, 1.56, 3.65], [2.04, 4.78, 4.52], [2.04, 2.14, 5.43], [4.07, 5.51, 6.4], [4.08, 2.79, 7.39], [4.08, 0.09, 8.35], [2.06, 3.51, 9.29], [2.06, 0.72, 10.12], [4.1, 4.08, 11.06], [4.11, 1.7, 12.36], [2.08, 0.1, 12.46], [2.07, 3.97, 15.24], [4.26, 5.44, 15.32], [2.07, 1.83, 16.63], [3.39, 3.95, 17.9], [4.0, 1.3, 18.34], [5.99, 4.49, 17.36], [1.98, 0.55, 20.3], [1.97, 3.28, 21.31], [2.03, 5.94, 22.18], [4.03, 2.56, 23.13], [4.04, 5.31, 24.03], [2.02, 1.97, 24.96], [6.08, 10.27, 2.73], [6.08, 7.64, 3.65], [4.06, 10.86, 4.52], [4.06, 8.21, 5.43], [6.1, 11.58, 6.4], [6.1, 8.87, 7.39], [6.1, 6.18, 8.34], [4.08, 9.58, 9.29], [4.08, 6.79, 10.14], [6.11, 10.15, 11.08], [6.12, 7.8, 12.3], [4.07, 6.16, 12.48], [4.07, 10.04, 15.18], [6.15, 11.67, 15.27], [4.09, 7.95, 16.61], [4.14, 10.58, 17.6], [6.08, 7.43, 18.44], [6.03, 10.05, 19.39], [4.04, 6.68, 20.37], [4.03, 9.34, 21.31], [4.02, 12.04, 22.24], [6.06, 8.64, 23.19], [6.07, 11.41, 24.03], [4.04, 8.06, 24.97], [0.19, 10.01, 15.21]]}, "notes_on_the_results": {"doubts": ["For Si in place of Ni, with one Ni vacancy, at the boundary: its route along [1-10] passes a form with an atom on another element's site, and such routes weren't sought systematically.", "For Si in place of Ni, with one Ni vacancy, at the boundary: its route along [11-4] passes a form with an atom on another element's site, and such routes weren't sought systematically.", "For Si in place of Ni, with one Ni vacancy, in the perfect crystal: its lowest form has an atom on another element's site, and might come apart. Such forms weren't sought systematically, so other cells may have one that was missed. In r²SCAN, at the relaxations' settings, it lies 0.13 eV under the lowest relaxed form with none, from which its barriers would be that much lower.", "For Si in place of Ni, with one Ni vacancy, in the perfect crystal: its route in any direction passes a form with an atom on another element's site, and such routes weren't sought systematically."]}, "run_times": ["search for forms and paths on the learned potential PET-MAD, 2 runs (127 to 167 atoms): 34 to 4,454 s each on 16 vCPUs (AMD EPYC 9755, Intel Xeon).", "r²SCAN relaxations of forms, paths and saddles in the DFT code, 20 runs (127 to 167 atoms): 9 to 113 s each on one H100.", "force constants on the learned potential PET-MAD, from which DFT's optimiser starts, 17 runs (127 to 167 atoms): 29 to 301 s each on 8 vCPUs (AMD EPYC, AMD EPYC 9755, Intel Xeon).", "search for forms and paths on the learned potential PET-MAD, 13 runs (127 to 167 atoms): 2 to 1,146 s each on 8 vCPUs (AMD EPYC, AMD EPYC 9755, Intel Xeon).", "r²SCAN single point, with a search for lower electronic states, in the DFT code, 15 runs (127 to 167 atoms): 32 to 71 s each on one H100.", "PBEsol stresses of the perfect crystal, for its lattice, in the DFT code (2 atoms): 5 s on 16 vCPUs (AMD EPYC).", "PBEsol single point, with a search for lower electronic states, in the DFT code, 5 runs (127 to 167 atoms): 20 to 26 s each on one H100.", "RPBE stresses of the perfect crystal, for its lattice, in the DFT code (2 atoms): 7 s on 16 vCPUs (AMD EPYC).", "RPBE single point, with a search for lower electronic states, in the DFT code, 6 runs (127 to 167 atoms): 18 to 24 s each on one H100.", "r²SCAN single point, with a search for lower electronic states, in the DFT code, 2 runs (128 to 168 atoms): 32 to 41 s each on one H200.", "PBEsol single point, with a search for lower electronic states, in the DFT code, 2 runs (128 to 168 atoms): 18 to 24 s each on one H200.", "RPBE single point, with a search for lower electronic states, in the DFT code (168 atoms): 26 s on one H200.", "r²SCAN relaxations of forms, paths and saddles in the DFT code, 5 runs (127 atoms): 175 to 1,361 s each on 8 vCPUs (AMD EPYC, Intel Xeon).", "r²SCAN single point, with a search for lower electronic states, in the DFT code, 3 runs (127 atoms): 204 to 455 s each on 16 vCPUs (AMD EPYC, Intel Xeon).", "PBEsol single point, with a search for lower electronic states, in the DFT code (127 atoms): 64 s on 16 vCPUs (AMD EPYC).", "RPBE single point, with a search for lower electronic states, in the DFT code (127 atoms): 53 s on 16 vCPUs (AMD EPYC)."]}